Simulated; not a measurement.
{"formula": "YIr6Ge4", "space_group": "P-6m2", "property": "Bader charges", "method": {"name": "r²SCAN, with Bader's analysis of the density", "program": "our DFT code", "known_error": "In our tests on over 100 crystals, our DFT code's and VASP's mean charges of an element differed by 0.01 e in the median, and by about 0.3 e at most, in perchlorates, where our DFT code's match a calculation with all the electrons."}, "notes": ["Sites are numbered by element in the order of the structure's list, and are given only where an element's atoms differ by 0.05 e or more.", "A Bader charge is not an oxidation state: in a salt it's usually smaller, and in an alloy it also counts how the atoms share the space.", "Our own script averages the atoms' charges, and gives any maximum of the density on a bond between two like atoms of a non-metal or metalloid to those atoms.", "Electrons between the atoms, as in an electride, count as an atom's unless the density has a maximum there.", "The values leave out spin–orbit coupling."], "structure": {"cell": {"a": 7.162, "c": 3.876}, "sites": [["Y", "1a", 0, 0, 0], ["Ir", "3j", 0.5339, 0.4661, 0], ["Ir", "3k", 0.1985, 0.8015, 0.5], ["Ge", "1c", "1/3", "2/3", 0], ["Ge", "3k", 0.806, 0.194, 0.5]], "relaxed_in": "r²SCAN", "starting_structure": "a guess, made by putting other elements into another crystal's structure, and relaxing or resizing it with learned potentials"}, "values": {"mean_charges_e": {"Y": 1.85, "Ir": -0.64, "Ge": 0.5}, "charges_of_unlike_sites_e": {"Ir1": -0.53, "Ir2": -0.76, "Ge1": 0.72, "Ge2": 0.43}, "mean_basin_volumes_Å3": {"Y": 14.3, "Ir": 18.3, "Ge": 12.1}}, "ground_state": {"method": "r²SCAN", "program": "our DFT code", "energy_above_hull_meV_per_atom": 3, "magnetic_order": "none"}, "run_times": {"this_property": ["Our DFT code, r²SCAN single point with Bader charges (11 atoms, 637 k-points): 47 s on 4 vCPUs (AMD EPYC)."]}}